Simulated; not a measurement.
{"material": "Pa-3 PdAs₂(100) on P4/nmm NdSF(001)", "family": "metals on semiconductors and insulators", "design": {"substrate": "NdSF", "film": "PdAs2", "fit": 1}, "method": "One abrupt interface between two stoichiometric slabs in vacuum, at 0 K, with the film strained to the substrate. Indices are on the axes of each space group's standard setting. Each crystal was relaxed beforehand in r²SCAN+rVV10 in VASP. The learned potential PET-MAD ranked its faces and endings, and with D3 chose the arrangement, and but for magnetic metals and some other magnets set the film's thinning and inner displacements and each slab's far face, which DFT holds as they are. r²SCAN+rVV10 in our DFT code (PAW, 480 eV, dipole correction) relaxed up to 6 Å on each side of the interface, and the same atoms of each slab alone, for up to three pairs of endings. The values are those of the pair with the highest work of separation less the cost of its two cuts, which is the potential's less what the bare slabs gain in DFT. Band edges are those of the unstrained bulk crystals in HSE06, plus any spin–orbit shift from r²SCAN in VASP, lined up by the atoms' potentials in each slab's middle, and followed to the interface along any field there.", "check_against_measurements": {"summary": "The barriers were compared with published measurements on 249 pairs, whatever face was measured and with a pair's two barriers related by its measured gap, and were 0.45 eV off for electrons and 0.53 for holes (root mean square), with the largest misses on wide gaps. Their differences between two substrates under one metal beat predicting none, though for electrons only narrowly without the gaps of over 5 eV, but those between two metals on one substrate didn't: they were 0.44 eV off against 0.38, though 70% of those measured at 0.2 eV or more had the right sign. The works were compared with those of 62 pairs, mostly from liquid drops on ceramics or glass and then raised by 28% (the median by which the solid metals' calculated surface energies exceed their liquids' measured surface tensions), and were 0.76 J/m² too high on average, most of all on nitrides, SiC and diamond, and their differences were worse than predicting none (1.04 against 0.54 J/m²). The dipole is unchecked. Where two metals' barriers were calculated to differ by 0.65 eV or more, the measured difference was typically a third of that, so a ranking of metals is the calculation's, and may not hold in real contacts. The 25 electron barriers that were calculated at 0.6 eV or less, with 1.5 eV or more for holes, were 0.5 eV too low on average. About a fifth of the library was added after this comparison: most of its magnets, ordered alloys and semimetals, every crystal of over 24 atoms, and those with Pr, Nd or a noble gas. Eleven electron barriers with those metals, seven of them Cr's, were then 0.77 eV off, or 0.43 without Cr on BN, which was 2.2 eV too low. Three more were stopped unfinished.", "properties": {"electron barrier": {"bar": "missed, with an error in a change of substrate of 0.63 eV, against a bar of 0.40 and 1.31 for predicting no change", "least_change_taken_as_resolved": "0.65 eV"}, "hole barrier": {"bar": "missed, with an error in a change of substrate of 0.80 eV, against a bar of 0.40 and 1.71 for predicting no change", "least_change_taken_as_resolved": "0.8 eV"}}, "failed": {"a barrier's change between two metals on one substrate": "an error of 0.44 eV, against a bar of 0.40 and 0.38 for predicting no change", "work of separation": "an error in a change of 1.04 J/m², against a bar of 0.45 and 0.54 for predicting no change"}}, "known_limit": "Against measurements of liquid metals on crystals with a gap, this method's works of separation did worse than predicting no change. They are those of ideal, clean faces, and can be many times the measured ones, above all on diamond, SiC and nitrides.", "warnings": ["The 4f electrons of Nd are held in the core, as for a trivalent atom, by pslibrary's PAW files with an added f projector that was set by agreement with VASP.", "In real NdSF, 4f levels can lie inside this gap, which may then be narrower, and neither code has them.", "Nothing tests how far the two crystals would react in time, or whether this interface could be grown. Other faces, endings or oxygen contents can give very different values."], "caution": "Some of these results are doubtful; see the notes after them.", "substrate": {"formula": "NdSF", "space_group": "P4/nmm", "lattice_lengths_A": [3.932, 3.932, 6.899], "face": "(001)", "cells_in_the_ending": 1, "outer_planes_before_relaxing": "S, Nd at 0.9 Å, F₂ at 2.4 Å", "on_the_relaxed_bare_face": "each element's outermost atom lies at a depth of 0.0 Å for S, 0.9 Å for Nd and 2.5 Å for F", "hse06_gap_eV": 2.05, "r2scan_rvv10_gap_without_spin_orbit_coupling_eV": 1.61, "spin_orbit_coupling_included": true, "bare_ionisation_energy_eV": 6.93, "bare_electron_affinity_eV": 4.88}, "film": {"formula": "PdAs2", "space_group": "Pa-3", "lattice_lengths_A": [6.01, 6.01, 6.01], "face": "(100)", "cells_in_the_ending": 1, "outer_planes_before_relaxing": "As₂, Pd₂ at 0.7 Å, As₂ at 1.4 Å", "on_the_relaxed_bare_face": "each element's outermost atom lies at a depth of 0.0 Å for As and 0.1 Å for Pd", "note": "The lattice lengths are the unstrained crystal's, and the bare levels the strained film's.", "bare_work_function_eV": 4.84}, "fit": "2 cells of PdAs₂(100) on 5 of NdSF(001), with [01-1] along [120], in 77.3 Å² and 138 atoms; the film is strained by +3.5% and +3.5% in the plane and −2.0% along its normal", "values": {"electron_barrier_eV": 0.01, "hole_barrier_eV": 2.04, "work_of_separation_J_per_m2": 0.53, "shortest_distance_across_A": 2.59, "interface_dipole_eV": -0.05}, "standard_errors": {"electron_barrier_eV": 0.2, "hole_barrier_eV": 0.2, "interface_dipole_eV": 0.2}, "definitions": {"electron_barrier_eV": "The substrate's conduction edge less the Fermi level.", "hole_barrier_eV": "The Fermi level less the substrate's valence edge.", "work_of_separation_J_per_m2": "The energy to part the interface into two relaxed slabs, with the film still strained.", "shortest_distance_across_A": "The shortest distance between an atom of the substrate and one of the film.", "interface_dipole_eV": "How far joining raises the film's levels against the substrate's, from where a common vacuum level puts them.", "standard_errors": "Rough allowances for tied endings, a field in a slab, charge in r²SCAN's bands or a semimetal's gap on the k-mesh. They aren't statistical, and leave out the method's own error."}, "search": ["the learned potential PET-MAD, with D3's dispersion, relaxed 32 placings, and has a work of separation of 0.58 J/m² for this one", "NdSF ends, before relaxing and in one cell of its face, in S, Nd at 0.9 Å, F₂ at 2.4 Å", "PdAs₂ ends, before relaxing and in one cell of its face, in As₂, Pd₂ at 0.7 Å, As₂ at 1.4 Å", "the potential has no spin, and was given La in place of Nd"], "other_endings": [], "bonding": "shortest distance across 2.59 Å (As–S, the film's atom first); contacts within 1.17 times their covalent radii and 0.7 Å of both atoms' shortest: As–S 1.3 per nm² at 2.59 Å, As–Nd 2.6 per nm² at 3.09–3.11 Å, Pd–Nd 1.3 per nm² at 3.73 Å", "structure": {"cell_A": [[3.932, 7.864, 0.0], [-7.864, 3.932, 0.0], [0.0, 0.0, 44.8]], "symbols": "S Nd F F Nd S S Nd F F Nd S S Nd F F Nd S S Nd F F Nd S S Nd F F Nd S S Nd F F Nd S S Nd F F Nd S S Nd F F Nd S S Nd F F Nd S S Nd F F Nd S S Nd F F Nd S S Nd F F Nd S S Nd F F Nd S S Nd F F Nd S S Nd F F Nd S As As Pd Pd As As As As Pd Pd As As As As Pd Pd As As As As Pd Pd As As As As Pd Pd As As As As Pd Pd As As As As Pd Pd As As As As Pd Pd As As", "substrate_atoms": 90, "positions_from_the_learned_potential_A": [[-1.96, 3.93, 7.02], [-3.93, 5.89, 7.98], [-3.93, 3.93, 9.64], [-1.96, 5.89, 9.63], [-1.97, 3.93, 11.27], [-3.93, 5.9, 12.17], [-1.97, 3.93, 14.22], [-3.93, 5.9, 15.08], [-3.93, 3.93, 16.65], [-1.97, 5.9, 16.65], [-1.97, 3.93, 18.22], [-3.93, 5.9, 19.07], [-1.97, 3.93, 21.12], [-3.93, 5.9, 22.0], [-3.94, 3.9, 23.69], [-1.93, 5.9, 23.66], [-1.93, 3.96, 25.3], [-3.91, 5.9, 26.19], [-1.96, 7.86, 7.02], [-3.93, 9.82, 7.98], [-3.93, 7.86, 9.64], [-1.96, 9.83, 9.63], [-1.97, 7.86, 11.27], [-3.93, 9.83, 12.17], [-1.97, 7.86, 14.22], [-3.93, 9.83, 15.08], [-3.93, 7.86, 16.65], [-1.97, 9.83, 16.65], [-1.97, 7.86, 18.22], [-3.93, 9.83, 19.07], [-1.97, 7.86, 21.12], [-3.93, 9.82, 21.99], [-3.93, 7.89, 23.68], [-1.96, 9.83, 23.72], [-1.98, 7.81, 25.28], [-3.92, 9.87, 26.23], [-5.89, 3.93, 7.02], [0.01, 1.96, 7.98], [-3.93, 11.79, 9.64], [-5.89, 5.89, 9.63], [-5.9, 3.93, 11.27], [0.0, 1.97, 12.17], [-5.9, 3.93, 14.22], [0.0, 1.97, 15.08], [0.0, 0.0, 16.65], [-5.9, 5.9, 16.65], [-5.9, 3.93, 18.22], [0.0, 1.97, 19.07], [-5.9, 3.93, 21.12], [-0.0, 1.97, 21.99], [-3.92, 11.77, 23.66], [-5.91, 5.89, 23.66], [-5.89, 3.99, 25.29], [-0.06, 1.89, 26.23], [-5.89, 7.86, 7.02], [0.01, 5.89, 7.98], [0.01, 3.93, 9.64], [1.97, 5.89, 9.63], [-5.9, 7.86, 11.27], [0.0, 5.9, 12.17], [1.97, 3.93, 14.22], [0.0, 5.9, 15.08], [0.0, 3.93, 16.65], [1.97, 5.9, 16.65], [1.97, 3.93, 18.22], [0.0, 5.9, 19.07], [1.97, 3.93, 21.12], [0.01, 5.89, 21.98], [0.01, 3.94, 23.69], [1.99, 5.9, 23.68], [1.94, 3.9, 25.32], [0.07, 5.99, 26.29], [1.97, 7.86, 7.02], [0.01, 9.82, 7.98], [0.01, 7.86, 9.64], [-1.96, 1.96, 9.63], [1.97, 7.86, 11.27], [-3.93, 1.97, 12.17], [1.97, 7.86, 14.22], [-3.93, 1.97, 15.08], [0.0, 7.86, 16.65], [-1.97, 1.97, 16.65], [1.97, 7.86, 18.22], [-3.93, 1.97, 19.07], [1.97, 7.86, 21.12], [-0.01, 9.83, 21.99], [-0.01, 7.87, 23.67], [-2.0, 1.96, 23.67], [1.97, 7.87, 25.23], [-0.04, 9.78, 26.22], [0.55, 1.49, 37.77], [1.98, 7.01, 37.78], [-1.5, 4.93, 37.75], [0.44, 8.93, 37.75], [-1.63, 2.53, 37.28], [0.86, 4.87, 37.27], [-7.03, 5.48, 35.33], [2.25, 7.14, 35.33], [-5.48, 3.57, 34.78], [-1.6, 1.73, 34.78], [-0.15, 9.46, 34.22], [-1.65, 4.15, 34.22], [-0.67, 1.18, 32.5], [0.82, 6.51, 32.49], [-2.59, 4.63, 31.91], [-0.61, 8.53, 31.87], [-2.54, 2.15, 31.29], [-0.1, 4.65, 31.23], [-6.89, 5.69, 29.55], [2.4, 7.07, 29.5], [-5.46, 3.69, 29.06], [-1.5, 1.71, 29.03], [0.01, 9.67, 28.61], [-1.58, 4.11, 28.4], [-1.42, 7.39, 37.77], [-3.92, 5.05, 37.78], [-3.46, 10.83, 37.75], [-5.45, 6.97, 37.75], [-3.6, 8.42, 37.28], [-5.04, 2.91, 37.27], [-1.13, 7.44, 35.33], [-3.65, 5.18, 35.33], [0.41, 5.53, 34.78], [-3.56, 7.63, 34.78], [-6.05, 7.49, 34.22], [-3.62, 10.05, 34.22], [-2.64, 7.1, 32.49], [-5.08, 4.54, 32.5], [-4.57, 10.51, 31.88], [-6.52, 6.55, 31.91], [-4.56, 8.03, 31.29], [-2.09, 10.51, 31.32], [-1.04, 7.59, 29.49], [-3.46, 5.12, 29.57], [0.39, 5.55, 28.96], [-3.5, 7.6, 29.07], [-5.91, 7.61, 28.44], [-3.42, 10.02, 28.57]], "relaxed_positions_A": [[-1.96, 3.93, 7.02], [-3.93, 5.89, 7.98], [-3.93, 3.93, 9.64], [-1.96, 5.89, 9.63], [-1.97, 3.93, 11.27], [-3.93, 5.9, 12.17], [-1.97, 3.93, 14.22], [-3.93, 5.9, 15.08], [-3.93, 3.93, 16.65], [-1.97, 5.9, 16.65], [-1.97, 3.93, 18.22], [-3.93, 5.9, 19.07], [-1.97, 3.93, 21.12], [-3.93, 5.89, 21.98], [-3.93, 3.91, 23.57], [-1.93, 5.91, 23.54], [-1.92, 3.97, 25.14], [-3.88, 5.91, 25.99], [-1.96, 7.86, 7.02], [-3.93, 9.82, 7.98], [-3.93, 7.86, 9.64], [-1.96, 9.83, 9.63], [-1.97, 7.86, 11.27], [-3.93, 9.83, 12.17], [-1.97, 7.86, 14.22], [-3.93, 9.83, 15.08], [-3.93, 7.86, 16.65], [-1.97, 9.83, 16.65], [-1.97, 7.86, 18.22], [-3.93, 9.83, 19.07], [-1.97, 7.86, 21.12], [-3.92, 9.83, 21.97], [-3.92, 7.87, 23.53], [-1.95, 9.84, 23.56], [-1.97, 7.85, 25.06], [-3.94, 9.85, 25.97], [-5.89, 3.93, 7.02], [0.01, 1.96, 7.98], [-3.93, 11.79, 9.64], [-5.89, 5.89, 9.63], [-5.9, 3.93, 11.27], [0.0, 1.97, 12.17], [-5.9, 3.93, 14.22], [0.0, 1.97, 15.08], [0.0, 0.0, 16.65], [-5.9, 5.9, 16.65], [-5.9, 3.93, 18.22], [0.0, 1.97, 19.07], [-5.9, 3.93, 21.12], [0.01, 1.97, 21.98], [-3.91, 11.79, 23.52], [-5.88, 5.89, 23.54], [-5.87, 3.97, 25.15], [0.01, 1.92, 25.98], [-5.89, 7.86, 7.02], [0.01, 5.89, 7.98], [0.01, 3.93, 9.64], [1.97, 5.89, 9.63], [-5.9, 7.86, 11.27], [0.0, 5.9, 12.17], [1.97, 3.93, 14.22], [0.0, 5.9, 15.08], [0.0, 3.93, 16.65], [1.97, 5.9, 16.65], [1.97, 3.93, 18.22], [0.0, 5.9, 19.07], [1.97, 3.93, 21.12], [0.01, 5.9, 21.96], [0.01, 3.95, 23.56], [1.98, 5.91, 23.53], [1.97, 3.91, 25.14], [0.06, 6.02, 26.03], [1.97, 7.86, 7.02], [0.01, 9.82, 7.98], [0.01, 7.86, 9.64], [-1.96, 1.96, 9.63], [1.97, 7.86, 11.27], [-3.93, 1.97, 12.17], [1.97, 7.86, 14.22], [-3.93, 1.97, 15.08], [0.0, 7.86, 16.65], [-1.97, 1.97, 16.65], [1.97, 7.86, 18.22], [-3.93, 1.97, 19.07], [1.97, 7.86, 21.12], [-0.0, 9.84, 21.97], [0.0, 7.89, 23.52], [-1.98, 1.97, 23.55], [2.0, 7.87, 25.05], [-0.03, 9.79, 26.02], [0.26, 1.44, 37.61], [1.7, 6.97, 37.61], [-1.78, 4.88, 37.58], [0.16, 8.89, 37.58], [-1.92, 2.48, 37.11], [0.58, 4.83, 37.1], [-7.31, 5.43, 35.17], [1.96, 7.1, 35.17], [-5.77, 3.52, 34.62], [-1.88, 1.69, 34.62], [-0.43, 9.41, 34.05], [-1.94, 4.11, 34.05], [-0.98, 1.17, 32.29], [0.55, 6.46, 32.32], [-2.86, 4.59, 31.74], [-0.89, 8.45, 31.74], [-2.89, 2.13, 31.1], [-0.37, 4.59, 31.05], [-6.93, 5.72, 29.32], [2.33, 7.07, 29.33], [-5.45, 3.78, 28.85], [-1.52, 1.67, 28.91], [0.01, 9.7, 28.61], [-1.61, 4.06, 28.22], [-1.7, 7.34, 37.61], [-4.2, 5.0, 37.61], [-3.75, 10.78, 37.58], [-5.74, 6.92, 37.58], [-3.88, 8.38, 37.11], [-5.32, 2.86, 37.1], [-1.41, 7.4, 35.17], [-3.93, 5.13, 35.17], [0.13, 5.49, 34.62], [-3.85, 7.58, 34.62], [-6.33, 7.45, 34.05], [-3.9, 10.0, 34.05], [-2.93, 7.04, 32.32], [-5.37, 4.45, 32.28], [-4.86, 10.47, 31.75], [-6.77, 6.5, 31.7], [-4.83, 7.99, 31.11], [-2.43, 10.38, 31.11], [-1.11, 7.59, 29.33], [-3.48, 5.14, 29.38], [0.31, 5.56, 28.84], [-3.56, 7.62, 28.97], [-5.96, 7.69, 28.25], [-3.37, 10.07, 28.63]], "largest_force_eV_per_A": 0.078}, "notes_on_the_results": {"warnings": ["The Fermi level has reached r²SCAN's own conduction band, whose carriers hold it back, so the barriers are less sure. The edges are read just behind the relaxed atoms.", "Alone, the slab of PdAs₂ has rearranged, moving an atom of As by 1.4 Å. Its bare levels are that slab's, and the work is measured against it."]}, "run_times": ["structure search with the learned potential PET-MAD and D3 (138 atoms): 212 s on 16 vCPUs (AMD EPYC).", "r²SCAN+rVV10 potentials and edges of a bulk crystal in our DFT code (6 atoms): 4 s on 16 vCPUs (AMD EPYC).", "HSE06 band edges of a bulk crystal in our DFT code (6 atoms): 16 s on 16 vCPUs (AMD EPYC).", "r²SCAN+rVV10 relaxation of a slab in our DFT code, 3 runs (48 to 138 atoms): 31 to 617 s each on 16 vCPUs (AMD EPYC).", "r²SCAN+rVV10 single point of a slab in our DFT code, 3 runs (48 to 138 atoms): 38 to 318 s each on 16 vCPUs (AMD EPYC)."]}